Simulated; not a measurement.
{"material": "amorphous As₃₄Ge₂₃Se₂₃.₆S₁₉.₄", "family": "chalcogenide glasses", "design": {"Ge": 23, "As": 34, "Sb": 0, "Si": 0, "Ga": 0, "chalcogens": {"Se": 55, "S": 45}}, "nominal_atomic_percent": {"As": 34, "Ge": 23, "Se": 23.65, "S": 19.35}, "method": "One small cell of this glass, which a learned potential quenched from the melt. r²SCAN-D3 in the DFT code relaxed the atoms without spin, in a cell whose volume the potential had set, and HSE06 was run on the result. A gap lies between a cell's highest filled and lowest empty levels at Γ. The gap without tail states leaves about four orbitals per hundred atoms out of each band. The formation energy is from the elements' crystals, with no correction. The quench is many orders of magnitude faster than any real melt's, and the glass has no hydrogen or pores, so a deposited film may be denser or lighter. This composition may crystallise or unmix when it is really melted. In tests r²SCAN-D3 lowered the potential's resting cells by 20 to 75 meV/atom, so the potential's structures are approximate.", "check_against_measurements": "None of these values has been checked against measurements.", "atoms_in_the_cell": {"As": 28, "Ge": 19, "S": 16, "Se": 20}, "shows_crystalline_order": false, "formation_energy_ev_per_atom": -0.065, "r2scan_gap_ev": 0.641, "r2scan_gap_without_tail_states_ev": 1.387, "hse06_gap_ev": 1.049, "hse06_gap_without_tail_states_ev": 1.842, "relaxation": {"converged": true, "steps": 23, "energy_change_ev": -2.24, "largest_force_left_ev_per_angstrom": 0.033}, "structure_from_the_learned_potential": {"cubic_cell_side_angstrom": 13.256, "positions_angstrom": {"As": [[1.511, 4.559, 8.52], [11.149, 12.077, 1.657], [3.243, 4.691, 11.469], [7.626, 11.924, 3.15], [5.164, 12.36, 3.165], [10.204, 6.132, 12.833], [3.522, 7.421, 9.575], [1.231, 12.507, 1.486], [8.305, 1.974, 4.291], [11.894, 1.075, 9.96], [5.785, 9.483, 7.179], [4.425, 10.28, 10.795], [13.061, 11.231, 3.078], [12.219, 8.857, 7.751], [5.326, 0.187, 5.428], [12.892, 1.414, 12.288], [3.11, 10.99, 0.736], [12.775, 12.283, 12.986], [0.021, 6.874, 11.086], [3.629, 9.674, 8.495], [8.003, 0.876, 2.052], [3.375, 2.662, 12.917], [9.763, 4.401, 1.342], [5.525, 1.276, 1.967], [0.807, 4.529, 10.926], [2.162, 10.469, 11.771], [5.065, 12.675, 11.058], [7.814, 13.013, 5.39]], "Ge": [[10.169, 10.404, 7.393], [2.177, 8.007, 11.662], [0.022, 12.275, 7.276], [8.705, 9.603, 12.95], [1.992, 9.728, 5.923], [2.222, 9.053, 1.948], [8.346, 7.83, 9.899], [2.251, 3.993, 1.84], [1.893, 3.252, 5.268], [7.452, 7.635, 1.598], [7.444, 12.054, 10.657], [9.961, 4.173, 11.285], [8.396, 7.336, 6.501], [5.872, 2.254, 4.196], [12.497, 4.678, 3.67], [6.717, 1.677, 9.276], [0.093, 1.503, 2.91], [6.904, 5.638, 3.796], [7.706, 4.39, 10.278]], "S": [[9.549, 6.763, 8.357], [2.605, 2.124, 3.273], [13.112, 8.888, 5.69], [9.916, 8.789, 11.224], [3.132, 9.055, 3.991], [6.804, 6.425, 10.726], [13.17, 3.465, 1.63], [6.194, 7.285, 7.071], [12.805, 2.652, 4.932], [6.599, 8.811, 13.146], [8.47, 0.282, 9.329], [11.049, 0.861, 2.5], [9.812, 2.75, 13.036], [6.27, 7.771, 3.467], [1.755, 6.806, 8.28], [1.75, 12.027, 5.857]], "Se": [[3.709, 3.873, 9.244], [2.965, 7.217, 0.539], [7.356, 5.112, 1.368], [1.557, 5.464, 4.091], [0.501, 1.06, 8.441], [13.104, 9.105, 1.989], [8.916, 5.52, 5.021], [9.069, 9.359, 5.474], [12.527, 6.422, 0.06], [1.989, 1.141, 11.73], [5.115, 4.394, 4.756], [8.676, 11.968, 12.706], [6.419, 2.704, 11.41], [0.067, 10.592, 8.988], [9.572, 8.702, 1.738], [7.322, 9.927, 9.123], [4.815, 0.303, 8.83], [11.368, 3.407, 9.528], [11.17, 12.323, 6.202], [7.332, 3.591, 8.041]]}}, "structure_relaxed_by_dft": {"cubic_cell_side_angstrom": 13.256, "positions_angstrom": {"As": [[1.543, 4.578, 8.698], [11.391, 12.57, 1.936], [3.267, 4.779, 11.656], [8.222, 11.931, 3.048], [5.687, 11.986, 3.028], [10.101, 5.917, 12.658], [3.477, 7.468, 9.757], [1.361, 12.759, 1.467], [8.494, 1.936, 4.428], [12.012, 0.856, 10.037], [4.745, 9.572, 6.839], [4.338, 10.31, 10.969], [13.238, 11.491, 3.178], [12.23, 8.585, 7.429], [5.592, 12.967, 5.364], [12.998, 1.519, 12.268], [3.024, 11.162, 0.632], [12.776, 12.451, 13.135], [13.159, 6.904, 10.97], [3.28, 9.748, 8.826], [8.381, 1.004, 2.086], [3.274, 2.775, 13.098], [9.932, 4.008, 1.061], [5.86, 0.918, 1.812], [0.855, 4.627, 11.099], [1.984, 10.689, 11.737], [5.067, 12.651, 11.055], [8.145, 12.854, 5.412]], "Ge": [[10.242, 10.267, 7.372], [1.946, 8.154, 11.669], [0.105, 12.001, 7.358], [8.558, 9.273, 12.882], [2.343, 9.659, 5.731], [2.076, 9.25, 1.788], [8.134, 7.89, 9.789], [2.543, 4.099, 2.026], [2.061, 3.727, 5.691], [7.272, 7.283, 1.456], [7.385, 11.825, 10.66], [10.086, 4.015, 10.997], [7.798, 7.622, 6.285], [6.084, 1.767, 4.112], [13.021, 5.741, 4.088], [6.772, 1.506, 9.229], [0.064, 2.556, 3.373], [6.702, 5.285, 3.71], [7.806, 4.286, 9.99]], "S": [[9.162, 7.026, 8.03], [2.237, 2.123, 3.494], [0.223, 8.877, 5.565], [9.788, 8.601, 11.116], [3.253, 9.351, 3.687], [6.811, 6.239, 10.541], [0.078, 4.255, 1.933], [5.586, 7.439, 6.802], [12.863, 3.543, 5.348], [6.467, 8.421, 12.996], [8.523, 0.089, 9.468], [11.541, 1.275, 3.057], [9.703, 2.518, 12.673], [5.808, 7.246, 3.107], [1.857, 6.81, 8.329], [2.049, 11.897, 6.167]], "Se": [[3.695, 3.851, 9.434], [2.696, 7.294, 0.551], [7.447, 4.787, 1.36], [2.138, 5.889, 4.576], [0.736, 0.653, 8.698], [12.985, 9.399, 1.999], [8.561, 5.611, 5.068], [8.604, 9.614, 5.404], [12.252, 6.778, 13.194], [2.063, 1.21, 11.759], [5.018, 3.919, 4.555], [8.525, 11.62, 12.793], [6.419, 2.756, 11.234], [13.071, 10.243, 8.944], [9.32, 8.436, 1.741], [6.992, 9.886, 9.215], [4.884, 0.14, 8.759], [11.409, 3.111, 9.263], [11.333, 12.166, 6.158], [7.432, 3.278, 7.816]]}}, "run_times": ["a learned potential's quench at 0.5 K/ps in LAMMPS, 4 melts to a run, 4 runs (400 to 401 atoms): 4,633 to 7,018 s each on 4 vCPUs (AMD EPYC, Intel Xeon).", "a learned potential's quench of 6 small cells in LAMMPS (82 atoms): 343 s on 4 vCPUs (AMD EPYC).", "r²SCAN-D3 relaxation, 6 runs (82 to 83 atoms): 80 to 618 s each on 16 vCPUs (AMD EPYC, Intel Xeon).", "r²SCAN-D3 single point, 6 runs (82 to 83 atoms): 14 to 28 s each on 16 vCPUs (AMD EPYC, Intel Xeon).", "HSE06 single point, 6 runs (82 to 83 atoms): 29 to 64 s each on 16 vCPUs (AMD EPYC, Intel Xeon)."]}